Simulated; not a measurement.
{"reaction": "Rh(EtCp)(CO) + H2S → RhH(EtCp)(SH)(CO)", "what": "Oxidative addition in the gas: the metal inserts into the S–H bond of H2S.", "abbreviations": {"EtCp": "ethylcyclopentadienyl, C7H9"}, "about": "One reaction of two uncharged molecules in the gas. The first is a precursor for atomic layer or chemical vapour deposition, a fragment of one or the product of its earlier exchanges, and the other a co-reactant, etchant, by-product or radical that it may meet. Such reactions run where doses overlap, and are only analogues of those on a surface. The reaction was listed by rule, so the same pair may react faster in another way, and its molecules may never have been made. Each is taken as a monomer, though some, such as BH3 and many of Al's, dimerise. Formulas show which atoms are joined, and no multiple bonds.", "method": {"program": "PySCF 2.15.1, in Gaussian basis sets with density fitting. Elements beyond Kr have scalar-relativistic core potentials, and lighter ones no relativity.", "search": "The learned potential OrbMol-v2 searched each molecule's shapes, conformers and spins. It sought the path from random guesses with the bonds half made, and by drawing the free molecules together, and followed each saddle down on both sides. Isomers of one complex are taken to interconvert freely.", "structures": "The lowest few forms of each molecule and the lowest path's saddles were relaxed in ωB97X-D3(BJ), in def2-TZVP with def2-SVP on C and H. So were that path's intermediates, and the reactants' complex and the deepest one where the potential binds them by over 34 kJ/mol, in one whole spin. That functional also gave the harmonic vibrations (by finite differences), the dipoles, the Mayer bond orders and the Hirshfeld charges, whose free atoms are spherical, spin-restricted Hartree–Fock ones.", "energies": "Single points on those structures in def2-TZVPD, with no counterpoise correction. ωB97M-V is the main method, and each molecule has the spin that is lowest in it. Open shells are unrestricted, and so is a singlet saddle, pair's complex or molecule with a partly filled d shell, where ωB97X-D3(BJ) finds that lower. Those states were tested for stability only in that functional, from which the others start. The d⁰ molecules of Cr, Ru and Os were tested too, unless a doubt says otherwise, but are taken as open shells only where all four functionals prefer that by 8 kJ/mol or more, since exact exchange favours it. Other singlet molecules are restricted and untested. r²SCAN has no exact exchange, and usually puts barriers too low. Spin–orbit coupling is left out, but for the levels of free O, OH and halogen atoms, which are from separate first-order PBE0 runs in our DFT code.", "thermal_terms": "Ideal gases at 1 bar, of rigid rotors with unscaled harmonic vibrations, each in one conformer. The entropy of modes under about 100 cm⁻¹ is damped by Grimme's formula. All the methods share these terms.", "rates": "Transition-state theory from the free reactants over each saddle, with Eckart's tunnelling. That is in series with their meeting, as hard spheres 5 Å across, and with the products' parting, by detailed balance with such a meeting (or for a single product, with its falling apart at kT/h). They're forward rates, in the limit of high pressure, with any complex in a steady state. An error of 10 kJ/mol changes one eightfold at 300 °C. The shared entropies' error can be tenfold too, and isn't in the spread."}, "known_errors": ["Against measurements on small molecules, ωB97M-V missed three of our five marks. Its reaction enthalpies are off by 7 kJ/mol on average (8%) in 27 cases with no transition metal, which passed, and by 20 (24%) in 14 with one, which missed. Its 16 rates of abstraction are off threefold on average, which passed. Its 12 other rates are off twentyfold, and their changes between like cases by 106%, which missed. The worst are its only two of transition metals: Ti(NMe2)4 with NH3 is ten million times too slow, for no known reason, and Fe(CO)4 with H2, which changes spin, 20,000 times too fast. Its 20 activation energies are off by 7 kJ/mol (42%), which missed. In that order CCSD(T), which lacks that Ti case, is off by 6%, 16%, elevenfold, eightfold and 21%. Four more cases have no calculated rate. Nearly all the rates are of silanes and germanes, and none is of Mo, W, Ru, Rh or Ir, nor of an exchange between centres, a silylation, an addition to an oxo or a transfer of O.", "In 47 random cases with a rate, most of them small, a separate search from other random starts gave one over ten times higher in 1 (2%), by 300,000 times, and over ten times lower in 2.", "DFT refines only the potential's lowest saddle for a stage, unless that fails. "], "molecules": {"Rh(EtCp)(CO)": {"spin": "singlet", "other_spins_over_it_kJ_mol": {"triplet": {"ωB97M-V": 6.3, "PW6B95-D3(BJ)": 6.6, "PBE0-D3(BJ)": 3.0, "r²SCAN-D4": 2.0}}, "charges_e": ["Rh +0.21"], "dipole_D": 2.0, "symmetry_number": 1}, "H2S": {"spin": "singlet", "reacting_bonds": ["S–H 1.34 Å, order 0.99"], "charges_e": ["S -0.13"], "dipole_D": 1.16, "symmetry_number": 2}, "RhH(EtCp)(SH)(CO)": {"spin": "singlet", "reacting_bonds": ["Rh–S 2.33 Å, order 0.94", "Rh–H 1.54 Å, order 0.85"], "charges_e": ["Rh +0.30"], "dipole_D": 4.18, "symmetry_number": 1}}, "the_parted_bond_in_the_product": "S–H 2.64 Å, order 0.04", "reaction_enthalpy_at_298_K_kJ_mol": {"ωB97M-V": -151.1, "PW6B95-D3(BJ)": -146.6, "PBE0-D3(BJ)": -158.8, "r²SCAN-D4": -172.1, "range": "25.5 kJ/mol, 16% of their mean size", "signs": "agree"}, "of_which_zero_point_kJ_mol": 12.0, "reaction_entropy_at_298_K_J_mol_K": -162.6, "ωB97M-V_reaction_free_energy_at_1_bar_kJ_mol": {"100 °C": -90.1, "200 °C": -73.5, "300 °C": -57.1, "400 °C": -40.8}, "paths": [{"whole_spin": "singlet", "tries": 100, "path": "The lowest found. A lower one may exist.", "stages": [{"no_barrier": "On the potential the free reactants can fall together into the product with no barrier. ωB97X-D3(BJ) single points at 21 places on that approach, from +9 to -163 kJ/mol over those molecules in their lowest spins, show none over 4 kJ/mol, though one between two of them wouldn't show, and that functional and basis tend to bind more than ωB97M-V does."}], "lowest_complexes_found": [{"what": "the reactants' complex", "enthalpy_over_the_free_reactants_at_298_K_kJ_mol": {"ωB97M-V": -122.5, "PW6B95-D3(BJ)": -121.9, "PBE0-D3(BJ)": -134.4, "r²SCAN-D4": -139.4, "range": "17.5 kJ/mol, 14% of their mean size", "signs": "agree"}, "entropy_at_298_K_J_mol_K": -154.9, "parting": ["S–H 1.35 Å, order 0.94"], "forming": ["Rh–S 2.29 Å, order 0.70", "Rh–H 3.02 Å, order 0.00"], "charge_on_the_first_reactants_atoms_e": -0.16}]}], "rates": {"no_saddle": "The methods enter only by the reaction's free energy, so their agreement says nothing of the rate's error.", "°C": [100, 200, 300, 400], "log10_rate_constant_cm3_per_molecule_and_s": {"hard spheres": [-9.4, -9.3, -9.3, -9.3]}, "ωB97M-V_log10_chance_per_collision": [0.0, 0.0, 0.0, 0.0], "ωB97M-V_limited_at_300_°C_by": "the reactants' meeting, so this is only a ceiling, and the need to line up can make the real rate far lower"}, "doubts": ["A single product has to lose its energy in collisions, so at a reactor's low pressure the rate can be far lower, or the product may fall apart in another way."], "run_times": ["search over shapes, conformers and spins, with the learned potential OrbMol-v2, 3 runs (3 to 22 atoms): 6 to 220 s each on 4 vCPUs (AMD EPYC, Intel Xeon).", "ωB97X-D3(BJ) relaxations and vibrations, and single points in four functionals, in PySCF (19 atoms): 4,053 s on 16 vCPUs (AMD EPYC).", "ωB97X-D3(BJ) relaxations and vibrations, and single points in four functionals, in PySCF (3 atoms): 7 s on 4 vCPUs (Intel Xeon).", "ωB97X-D3(BJ) relaxations and vibrations, and single points in four functionals, in PySCF (22 atoms): 5,440 s on 8 vCPUs (AMD EPYC).", "search for a reaction's path, with the learned potential OrbMol-v2 (22 atoms): 553 s on 16 vCPUs (Intel Xeon).", "ωB97X-D3(BJ) single points along a path, in PySCF (22 atoms): 2,112 s on 8 vCPUs (Intel Xeon).", "ωB97X-D3(BJ) relaxation of a complex, its vibrations, and single points in four functionals, in PySCF (22 atoms): 2,041 s on 8 vCPUs (AMD EPYC)."]}